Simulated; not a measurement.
{"formula": "Zr6BSb2", "space_group": "P-62m", "property": "plasma frequency and Fermi velocity", "method": {"name": "r²SCAN", "program": "The DFT code and BoltzTraP2 26.3.1", "known_error": "In our tests on 28 metals, its plasma frequencies missed the measured ones by 13% in the median and were mostly too high, most of all in the magnets Fe and FeSn, at 1.7 and 2.6 times the measured."}, "notes": ["BoltzTraP2 interpolated the bands from 120 irreducible k-points. The sums over the Fermi surface are at 300 K, without spin–orbit coupling. The plasma frequency is Drude's, unscreened. All electrons are taken to have one mean free path λ, which isn't calculated. Correlations that make electrons heavier are left out."], "values": {"plasma_frequency_eV": 2.11, "rms_fermi_velocity_1e5_m_per_s": 3.51, "resistivity_times_mean_free_path_1e-16_ohm_m2": 40.6, "lowest_plasma_frequency_eV": 1.14, "highest_plasma_frequency_eV": 3.27, "resistivity_times_mean_free_path_along_best_axis_1e-16_ohm_m2": 17.1, "resistivity_times_mean_free_path_along_worst_axis_1e-16_ohm_m2": 128}, "structure": {"cell": {"a": 7.557, "c": 3.755}, "sites": [["Zr", "3f", 0.3935, 0, 0], ["Zr", "3g", 0.7689, 0, 0.5], ["B", "1a", 0, 0, 0], ["Sb", "2d", "1/3", "2/3", 0.5]], "relaxed_in": "r²SCAN", "starting_structure": "a guess, made by putting other elements into another crystal's structure, and relaxing or resizing it with learned potentials"}, "ground_state": {"method": "r²SCAN", "program": "dft", "energy_above_hull_meV_per_atom": 0, "magnetic_order": "none"}, "notes_on_the_results": {"notes": ["The plasma frequency is 1.14 eV in the ab plane and 3.27 along c, with a root mean square of 2.11. On their own k-mesh, these sums have 0.28 states per eV and atom at the Fermi level.", "The resistivity times λ is 128 × 10⁻¹⁶ Ω m² in the ab plane and 17.1 along c, with a harmonic mean of 40.6."]}, "run_times": {"this_property": ["r²SCAN single point with band energies (9 atoms, 297 k-points, bands at 49 k-points): 20 s on 4 vCPUs (AMD EPYC).", "r²SCAN single point with band energies, 2 runs (9 atoms, 297 k-points): 10 s (bands at 120 k-points) and 17 s (bands at 320 k-points) on 16 vCPUs (AMD EPYC).", "BoltzTraP2, band interpolation and Boltzmann transport, 2 runs (9 atoms, 8 bands): 3 s (120 irreducible k-points) and 4 s (49 irreducible k-points) on 4 vCPUs (AMD EPYC).", "Together these used 9.0 vCPU-minutes."]}}